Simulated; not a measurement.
{"formula": "Zr5Mn4Cu", "space_group": "P4/mmm", "property": "plasma frequency and Fermi velocity", "method": {"name": "r²SCAN", "program": "The DFT code and BoltzTraP2 26.3.1", "known_error": "In our tests on 28 metals, its plasma frequencies missed the measured ones by 13% in the median and were mostly too high, most of all in the magnets Fe and FeSn, at 1.7 and 2.6 times the measured."}, "notes": ["BoltzTraP2 interpolated the bands from 1104 irreducible k-points. The sums over the Fermi surface are at 300 K, without spin–orbit coupling. The plasma frequency is Drude's, unscreened. All electrons are taken to have one mean free path λ, which isn't calculated. Correlations that make electrons heavier are left out.", "These are the figures of the magnetic order that is given, and can change much with that order.", "The remaining notes are on the crystal's structure and ground state.", "r²SCAN can give a metal moments that are too large, or that the real one lacks, and can choose the wrong order.", "r²SCAN's large moments on Mn made several metals' volumes over 5% too large in our tests."], "caution": "The crystal's structure or ground state is in some doubt; see the notes after the results.", "values": {"plasma_frequency_eV": 3.43, "rms_fermi_velocity_1e5_m_per_s": 3.3, "resistivity_times_mean_free_path_1e-16_ohm_m2": 15.1, "lowest_plasma_frequency_eV": 0.78, "highest_plasma_frequency_eV": 4.16, "resistivity_times_mean_free_path_along_best_axis_1e-16_ohm_m2": 10.3, "resistivity_times_mean_free_path_along_worst_axis_1e-16_ohm_m2": 205}, "structure": {"cell": {"a": 3.144, "c": 18.923}, "sites": [["Zr", "1a", 0, 0, 0], ["Zr", "2g", 0, 0, 0.206], ["Zr", "2g", 0, 0, 0.4073], ["Mn", "2h", 0.5, 0.5, 0.1011], ["Mn", "2h", 0.5, 0.5, 0.3085], ["Cu", "1d", 0.5, 0.5, 0.5]], "relaxed_in": "r²SCAN", "starting_structure": "a guess, made by putting other elements into a known structure and scaling its cell"}, "ground_state": {"method": "r²SCAN", "program": "dft", "energy_above_hull_meV_per_atom": 103, "magnetic_order": "antiferromagnetic"}, "notes_on_the_results": {"notes": ["The plasma frequency is 4.16 eV in the ab plane and 0.78 along c, with a root mean square of 3.43. On their own k-mesh, these sums have 0.77 states per eV and atom at the Fermi level.", "The resistivity times λ is 10.3 × 10⁻¹⁶ Ω m² in the ab plane and 205 along c, with a harmonic mean of 15.1.", "The remaining notes are on the crystal's structure and ground state.", "The crystal's relaxation moved far from the starting structure."]}, "run_times": {"this_property": ["r²SCAN single point with band energies, 17 runs (20 atoms, 242 k-points, spin-polarised): from 57 s (bands at 42 k-points) to 2.1 min (bands at 276 k-points) on 16 vCPUs (AMD EPYC), summing to 29 min.", "BoltzTraP2, band interpolation and Boltzmann transport, 5 runs (20 atoms): from 5 s (36 bands, 42 irreducible k-points) to 18 s (38 bands, 1,104 irreducible k-points) on 4 vCPUs (AMD EPYC), summing to 40 s.", "Together these used 7.8 vCPU-hours."]}}